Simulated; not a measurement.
{"material": "I4/m Ti₅Se₄(100) on Pm-3m ScF₃(110)", "family": "metals on semiconductors and insulators", "design": {"substrate": "ScF3", "film": "Ti5Se4", "fit": 1}, "method": "One abrupt interface between two stoichiometric slabs in vacuum, at 0 K, with the film strained to the substrate. Indices are on the axes of each space group's standard setting. Each crystal was relaxed beforehand in r²SCAN+rVV10 in VASP. The learned potential PET-MAD ranked its faces and endings, and with D3 chose the arrangement, and but for magnetic metals and some other magnets set the film's thinning and inner displacements and each slab's far face, which DFT holds as they are. r²SCAN+rVV10 in our DFT code (PAW, 480 eV, dipole correction) relaxed up to 6 Å on each side of the interface, and the same atoms of each slab alone, for up to three pairs of endings. The values are those of the pair with the highest work of separation less the cost of its two cuts, which is the potential's less what the bare slabs gain in DFT. Band edges are those of the unstrained bulk crystals in HSE06, plus any spin–orbit shift from r²SCAN in VASP, lined up by the atoms' potentials in each slab's middle, and followed to the interface along any field there.", "check_against_measurements": {"summary": "The barriers were compared with published measurements on 249 pairs, whatever face was measured and with a pair's two barriers related by its measured gap, and were 0.45 eV off for electrons and 0.53 for holes (root mean square), with the largest misses on wide gaps. Their differences between two substrates under one metal beat predicting none, though for electrons only narrowly without the gaps of over 5 eV, but those between two metals on one substrate didn't: they were 0.44 eV off against 0.38, though 70% of those measured at 0.2 eV or more had the right sign. The works were compared with those of 62 pairs, mostly from liquid drops on ceramics or glass and then raised by 28% (the median by which the solid metals' calculated surface energies exceed their liquids' measured surface tensions), and were 0.76 J/m² too high on average, most of all on nitrides, SiC and diamond, and their differences were worse than predicting none (1.04 against 0.54 J/m²). The dipole is unchecked. Where two metals' barriers were calculated to differ by 0.65 eV or more, the measured difference was typically a third of that, so a ranking of metals is the calculation's, and may not hold in real contacts. The 25 electron barriers that were calculated at 0.6 eV or less, with 1.5 eV or more for holes, were 0.5 eV too low on average. About a fifth of the library was added after this comparison: most of its magnets, ordered alloys and semimetals, every crystal of over 24 atoms, and those with Pr, Nd or a noble gas. Eleven electron barriers with those metals, seven of them Cr's, were then 0.77 eV off, or 0.43 without Cr on BN, which was 2.2 eV too low. Three more were stopped unfinished.", "properties": {"electron barrier": {"bar": "missed, with an error in a change of substrate of 0.63 eV, against a bar of 0.40 and 1.31 for predicting no change", "least_change_taken_as_resolved": "0.65 eV"}, "hole barrier": {"bar": "missed, with an error in a change of substrate of 0.80 eV, against a bar of 0.40 and 1.71 for predicting no change", "least_change_taken_as_resolved": "0.8 eV"}}, "failed": {"a barrier's change between two metals on one substrate": "an error of 0.44 eV, against a bar of 0.40 and 0.38 for predicting no change", "work of separation": "an error in a change of 1.04 J/m², against a bar of 0.45 and 0.54 for predicting no change"}}, "known_limit": "Against measurements of liquid metals on crystals with a gap, this method's works of separation did worse than predicting no change. They are those of ideal, clean faces, and can be many times the measured ones, above all on diamond, SiC and nitrides.", "warnings": ["Nothing tests how far the two crystals would react in time, or whether this interface could be grown. Other faces, endings or oxygen contents can give very different values."], "caution": "Some of these results are doubtful; see the notes after them.", "substrate": {"formula": "ScF3", "space_group": "Pm-3m", "lattice_lengths_A": [4.032, 4.032, 4.032], "face": "(110)", "cells_in_the_ending": 1, "outer_planes_before_relaxing": "F, ScF at 1.4 Å, F₂ at 2.9 Å (the cut goes through a plane of F₂, and leaves it partly filled, with F)", "on_the_relaxed_bare_face": "each element's outermost atom lies at a depth of 0.0 Å for F and 1.8 Å for Sc", "hse06_gap_eV": 8.79, "r2scan_rvv10_gap_without_spin_orbit_coupling_eV": 6.98, "spin_orbit_coupling_included": false, "bare_ionisation_energy_eV": 12.95, "bare_electron_affinity_eV": 4.16}, "film": {"formula": "Ti5Se4", "space_group": "I4/m", "lattice_lengths_A": [9.658, 9.658, 3.485], "face": "(100)", "cells_in_the_ending": 1, "outer_planes_before_relaxing": "Se, Ti at 0.8 Å, Ti at 1.4 Å, Se at 2.1 Å", "on_the_relaxed_bare_face": "each element's outermost atom lies at a depth of 0.0 Å for Se and 0.9 Å for Ti", "note": "The lattice lengths are the unstrained crystal's, and the bare levels the strained film's.", "bare_work_function_eV": 3.48}, "fit": "2 cells of Ti₅Se₄(100) on 3 of ScF₃(110), with [001] along [1-11], in 69.0 Å² and 138 atoms; the film is strained by +2.2% and +0.2% in the plane and −1.3% along its normal", "values": {"electron_barrier_eV": 1.01, "hole_barrier_eV": 7.78, "work_of_separation_J_per_m2": 0.83, "shortest_distance_across_A": 2.01, "interface_dipole_eV": -1.69}, "standard_errors": {}, "definitions": {"electron_barrier_eV": "The substrate's conduction edge less the Fermi level.", "hole_barrier_eV": "The Fermi level less the substrate's valence edge.", "work_of_separation_J_per_m2": "The energy to part the interface into two relaxed slabs, with the film still strained.", "shortest_distance_across_A": "The shortest distance between an atom of the substrate and one of the film.", "interface_dipole_eV": "How far joining raises the film's levels against the substrate's, from where a common vacuum level puts them."}, "search": ["the learned potential PET-MAD, with D3's dispersion, relaxed 32 placings, and has a work of separation of 0.95 J/m² for this one", "ScF₃ ends, before relaxing and in one cell of its face, in F, ScF at 1.4 Å, F₂ at 2.9 Å (the cut goes through a plane of F₂, and leaves it partly filled, with F)", "Ti₅Se₄ ends, before relaxing and in one cell of its face, in Se, Ti at 0.8 Å, Ti at 1.4 Å, Se at 2.1 Å"], "other_endings": [], "bonding": "shortest distance across 2.01 Å (Ti–F, the film's atom first); contacts within 1.17 times their covalent radii and 0.7 Å of both atoms' shortest: Ti–F 4.4 per nm² at 2.01–2.17 Å, Se–Sc 2.9 per nm² at 2.61–2.85 Å", "structure": {"cell_A": [[4.032, 5.701, 0.0], [-8.063, 5.701, 0.0], [0.0, 0.0, 50.4]], "symbols": "F Sc F F F Sc F F F Sc F F F Sc F F F Sc F F F Sc F F F Sc F F F Sc F F F Sc F F F Sc F F F Sc F F F Sc F F F Sc F F F Sc F F F Sc F F F Sc F F F Sc F F F Sc F F F Sc F F F Sc F F F Sc F F Se Ti Ti Se Ti Se Ti Ti Se Se Ti Ti Se Ti Se Ti Ti Se Se Ti Ti Se Ti Se Ti Ti Se Se Ti Ti Se Ti Se Ti Ti Se Se Ti Ti Se Ti Se Ti Ti Se Se Ti Ti Se Ti Se Ti Ti Se", "substrate_atoms": 84, "positions_from_the_learned_potential_A": [[-4.03, 6.42, 7.45], [-4.03, 5.71, 9.14], [-2.01, 5.47, 9.17], [-4.03, 9.79, 10.37], [-4.03, 7.08, 10.54], [-4.03, 8.56, 11.93], [-2.01, 8.55, 11.95], [-4.03, 7.13, 13.35], [-4.03, 9.98, 13.35], [-4.03, 5.7, 14.77], [-2.02, 5.7, 14.77], [-4.03, 9.98, 16.2], [-4.03, 7.13, 16.2], [-4.03, 8.55, 17.62], [-2.02, 8.55, 17.62], [-4.03, 7.13, 19.05], [-4.03, 9.98, 19.05], [-4.03, 5.7, 20.47], [-2.02, 5.7, 20.47], [-4.03, 9.98, 21.9], [-4.03, 7.13, 21.9], [-4.03, 8.57, 23.27], [-2.01, 8.62, 23.34], [-3.88, 7.18, 24.81], [-4.22, 10.01, 24.67], [-4.07, 5.62, 25.98], [-2.0, 5.36, 26.1], [-7.18, 6.75, 27.57], [-0.0, 0.72, 7.45], [0.01, 0.01, 9.14], [-6.04, 5.47, 9.17], [-0.0, 4.08, 10.37], [0.0, 1.38, 10.54], [0.0, 2.85, 11.93], [-6.04, 8.55, 11.95], [0.0, 1.43, 13.35], [0.0, 4.28, 13.35], [0.0, 0.0, 14.77], [-6.05, 5.7, 14.77], [0.0, 4.28, 16.2], [-0.0, 1.43, 16.2], [-0.0, 2.85, 17.62], [2.02, 2.85, 17.62], [-0.0, 1.43, 19.05], [-0.0, 4.28, 19.05], [0.0, 0.0, 20.47], [-6.05, 5.7, 20.47], [0.0, 4.28, 21.9], [-0.0, 1.43, 21.9], [0.01, 2.85, 23.28], [-6.05, 8.44, 23.35], [-0.13, 1.52, 24.79], [0.17, 4.21, 24.89], [0.01, 0.01, 26.06], [-6.04, 5.62, 25.6], [-4.36, 9.94, 27.39], [-0.0, 6.42, 7.45], [0.01, 5.71, 9.14], [2.02, 5.47, 9.17], [-4.03, 4.08, 10.37], [0.0, 7.08, 10.54], [-4.03, 2.85, 11.93], [-2.01, 2.85, 11.95], [0.0, 7.13, 13.35], [-4.03, 4.28, 13.35], [-0.0, 5.7, 14.77], [2.02, 5.7, 14.77], [-4.03, 4.28, 16.2], [-0.0, 7.13, 16.2], [-4.03, 2.85, 17.62], [-2.02, 2.85, 17.62], [-0.0, 7.13, 19.05], [-4.03, 4.28, 19.05], [-0.0, 5.7, 20.47], [2.02, 5.7, 20.47], [-4.03, 4.28, 21.9], [-0.0, 7.13, 21.9], [-0.0, 8.54, 23.24], [-2.02, 2.89, 23.34], [-0.13, 7.12, 24.76], [-3.96, 4.02, 24.88], [-0.01, 5.76, 26.11], [1.98, 5.95, 26.31], [-0.26, 6.36, 28.0], [-4.2, 7.37, 42.95], [-1.85, 7.84, 42.02], [-6.14, 6.6, 41.42], [-1.6, 5.53, 40.92], [-3.74, 7.04, 40.28], [-5.94, 8.59, 39.79], [-1.16, 7.36, 39.09], [-5.77, 6.34, 38.47], [0.83, 5.95, 38.19], [-3.26, 6.71, 37.68], [1.3, 3.48, 37.44], [-1.25, 5.28, 36.81], [-4.61, 9.8, 36.14], [1.3, 5.61, 35.58], [-0.85, 7.13, 35.01], [1.84, 3.1, 34.34], [-0.71, 4.9, 33.71], [-4.19, 7.35, 33.5], [1.77, 5.28, 32.96], [-1.68, 7.75, 32.68], [-6.29, 6.73, 32.1], [-1.54, 5.51, 31.35], [-3.76, 7.05, 30.89], [-5.9, 8.57, 30.28], [-1.31, 7.39, 29.6], [-5.88, 6.3, 29.08], [-3.47, 6.85, 28.26], [-6.22, 4.52, 42.95], [-3.86, 4.99, 42.02], [-4.12, 9.45, 41.42], [-3.61, 2.68, 40.92], [-5.76, 4.19, 40.28], [-7.95, 5.74, 39.79], [-3.18, 4.51, 39.09], [-3.76, 9.19, 38.47], [-1.19, 3.1, 38.19], [-5.28, 3.86, 37.68], [-0.72, 0.63, 37.44], [-3.27, 2.43, 36.81], [-6.63, 6.95, 36.14], [-0.71, 2.76, 35.58], [-2.86, 4.28, 35.01], [-0.17, 0.25, 34.34], [-2.74, 2.05, 33.69], [-6.21, 4.51, 33.48], [-0.24, 2.44, 32.96], [-3.72, 4.88, 32.65], [-4.28, 9.53, 32.1], [-3.57, 2.62, 31.29], [-5.76, 4.2, 30.86], [-7.96, 5.72, 30.4], [-3.36, 4.71, 29.76], [-3.69, 9.25, 29.12], [-5.26, 3.9, 28.18]], "relaxed_positions_A": [[-4.03, 6.42, 7.45], [-4.03, 5.71, 9.14], [-2.01, 5.47, 9.17], [-4.03, 9.79, 10.37], [-4.03, 7.08, 10.54], [-4.03, 8.56, 11.93], [-2.01, 8.55, 11.95], [-4.03, 7.13, 13.35], [-4.03, 9.98, 13.35], [-4.03, 5.7, 14.77], [-2.02, 5.7, 14.77], [-4.03, 9.98, 16.2], [-4.03, 7.13, 16.2], [-4.03, 8.55, 17.62], [-2.02, 8.55, 17.62], [-4.03, 7.13, 19.05], [-4.03, 9.98, 19.05], [-4.03, 5.7, 20.47], [-2.02, 5.7, 20.47], [-4.03, 9.98, 21.9], [-4.03, 7.13, 21.9], [-4.04, 8.54, 23.33], [-2.02, 8.59, 23.31], [-3.91, 7.16, 24.82], [-4.25, 10.05, 24.61], [-4.11, 5.6, 26.1], [-2.0, 5.38, 26.03], [-7.22, 6.83, 27.51], [-0.0, 0.72, 7.45], [0.01, 0.01, 9.14], [-6.04, 5.47, 9.17], [-0.0, 4.08, 10.37], [0.0, 1.38, 10.54], [0.0, 2.85, 11.93], [-6.04, 8.55, 11.95], [0.0, 1.43, 13.35], [0.0, 4.28, 13.35], [0.0, 0.0, 14.77], [-6.05, 5.7, 14.77], [0.0, 4.28, 16.2], [0.0, 1.43, 16.2], [0.0, 2.85, 17.62], [2.02, 2.85, 17.62], [0.0, 1.43, 19.05], [0.0, 4.28, 19.05], [0.0, 0.0, 20.47], [-6.05, 5.7, 20.47], [0.0, 4.28, 21.9], [0.0, 1.43, 21.9], [0.0, 2.86, 23.32], [-6.06, 8.43, 23.3], [-0.19, 1.51, 24.76], [0.18, 4.21, 24.86], [0.02, 0.01, 26.07], [-6.07, 5.62, 25.53], [-4.29, 9.89, 27.29], [-0.0, 6.42, 7.45], [0.01, 5.71, 9.14], [2.02, 5.47, 9.17], [-4.03, 4.08, 10.37], [0.0, 7.08, 10.54], [-4.03, 2.85, 11.93], [-2.01, 2.85, 11.95], [0.0, 7.13, 13.35], [-4.03, 4.28, 13.35], [0.0, 5.7, 14.77], [2.02, 5.7, 14.77], [-4.03, 4.28, 16.2], [0.0, 7.13, 16.2], [-4.03, 2.85, 17.62], [-2.02, 2.85, 17.62], [0.0, 7.13, 19.05], [-4.03, 4.28, 19.05], [0.0, 5.7, 20.47], [2.02, 5.7, 20.47], [-4.03, 4.28, 21.9], [0.0, 7.13, 21.9], [-0.01, 8.55, 23.29], [-2.02, 2.89, 23.27], [-0.09, 7.12, 24.75], [-3.96, 4.07, 24.83], [-0.02, 5.76, 26.13], [1.97, 5.91, 26.28], [-0.26, 6.43, 27.96], [-4.18, 7.41, 42.97], [-1.83, 7.89, 42.04], [-6.12, 6.65, 41.44], [-1.58, 5.57, 40.94], [-3.72, 7.09, 40.3], [-5.92, 8.64, 39.81], [-1.14, 7.4, 39.1], [-5.75, 6.39, 38.49], [0.84, 6.0, 38.21], [-3.25, 6.75, 37.7], [1.32, 3.53, 37.46], [-1.23, 5.33, 36.83], [-4.59, 9.85, 36.16], [1.32, 5.66, 35.59], [-0.83, 7.17, 35.03], [1.86, 3.14, 34.36], [-0.71, 4.96, 33.72], [-4.18, 7.4, 33.47], [1.78, 5.33, 32.99], [-1.66, 7.81, 32.67], [-6.3, 6.81, 32.06], [-1.52, 5.58, 31.36], [-3.75, 7.1, 30.86], [-5.87, 8.64, 30.25], [-1.3, 7.44, 29.57], [-5.9, 6.36, 29.03], [-3.47, 6.87, 28.28], [-6.2, 4.56, 42.97], [-3.84, 5.04, 42.04], [-4.11, 9.5, 41.44], [-3.6, 2.72, 40.94], [-5.74, 4.24, 40.3], [-7.93, 5.79, 39.81], [-3.16, 4.55, 39.1], [-3.74, 9.24, 38.49], [-1.17, 3.14, 38.21], [-5.26, 3.9, 37.7], [-0.7, 0.67, 37.46], [-3.25, 2.48, 36.83], [-6.61, 6.99, 36.16], [-0.69, 2.81, 35.59], [-2.84, 4.32, 35.03], [-0.15, 0.29, 34.36], [-2.74, 2.11, 33.7], [-6.21, 4.59, 33.43], [-0.23, 2.49, 32.99], [-3.69, 4.9, 32.63], [-4.3, 9.59, 32.1], [-3.56, 2.68, 31.27], [-5.72, 4.27, 30.82], [-7.96, 5.75, 30.37], [-3.28, 4.75, 29.74], [-3.59, 9.28, 29.08], [-5.2, 3.98, 28.18]], "largest_force_eV_per_A": 0.055}, "notes_on_the_results": {"warnings": ["ScF₃'s bare levels, and so the dipole, are those of its partly filled plane, and may be far from a real surface's. So may the line-up, where the crystals hardly bond.", "The joined cell has rearranged, moving an atom of F in ScF₃ by 3.2 Å, and another search could end elsewhere.", "Alone, the slab of ScF₃ has rearranged, moving an atom of F by 1.5 Å. Its bare levels are that slab's, and the work is measured against it."]}, "run_times": ["structure search with the learned potential PET-MAD and D3 (138 atoms): 317 s on 16 vCPUs (AMD EPYC).", "r²SCAN+rVV10 potentials and edges of a bulk crystal in our DFT code (4 atoms): 6 s on 16 vCPUs (AMD EPYC).", "HSE06 band edges of a bulk crystal in our DFT code (4 atoms): 5 s on 16 vCPUs (AMD EPYC).", "r²SCAN+rVV10 relaxation of a slab in our DFT code, 3 runs (54 to 138 atoms): 53 to 852 s each on 16 vCPUs (Intel Xeon).", "r²SCAN+rVV10 single point of a slab in our DFT code (138 atoms): 145 s on 60 vCPUs (AMD EPYC).", "r²SCAN+rVV10 single point of a slab in our DFT code, 2 runs (54 to 84 atoms): 82 to 190 s each on 16 vCPUs (Intel Xeon)."]}